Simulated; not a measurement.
{"material": "P-6m2 TaN(11-20) on Pna2₁ MgSiN₂(010)", "family": "metals on semiconductors and insulators", "design": {"substrate": "MgSiN2", "film": "TaN P-6m2", "fit": 1}, "method": "One abrupt interface between two stoichiometric slabs in vacuum, at 0 K, with the film strained to the substrate. Each crystal was relaxed beforehand in r²SCAN+rVV10 in VASP. The learned potential PET-MAD ranked its faces and endings, and with D3 chose the arrangement, and but for a ferromagnet set the film's thinning and inner displacements and each slab's far face, which DFT holds as they are. r²SCAN+rVV10 in our DFT code (PAW, 480 eV, dipole correction) relaxed up to 6 Å on each side of the interface, and the same atoms of each slab alone, for up to three pairs of endings. The values are those of the pair with the highest work of separation less what its two cuts cost in the potential. Band edges are those of the unstrained bulk crystals in HSE06, plus any spin–orbit shift from r²SCAN in VASP, lined up by the atoms' potentials in each slab's middle, and followed to the interface along any field there.", "check_against_measurements": {"summary": "The barriers were compared with published measurements on 249 pairs, whatever face was measured and with a pair's two barriers related by its measured gap, and were 0.45 eV off for electrons and 0.53 for holes (root mean square), with the largest misses on wide gaps. Their differences between two substrates under one metal beat predicting none, though for electrons only narrowly without the gaps of over 5 eV, but those between two metals on one substrate didn't: they were 0.44 eV off against 0.38, though 70% of those measured at 0.2 eV or more had the right sign. The works were compared with those of 62 pairs, mostly from liquid drops on ceramics or glass and then raised by 28% (the median by which the solid metals' calculated surface energies exceed their liquids' measured surface tensions), and were 0.76 J/m² too high on average, most of all on nitrides, SiC and diamond, and their differences were worse than predicting none (1.04 against 0.54 J/m²). The dipole is unchecked. Where two metals' barriers were calculated to differ by 0.65 eV or more, the measured difference was typically a third of that, so a ranking of metals is the calculation's, and may not hold in real contacts. The 25 electron barriers that were calculated at 0.6 eV or less, with 1.5 eV or more for holes, were 0.5 eV too low on average. About a fifth of the library was added after this comparison: most of its magnets, ordered alloys and semimetals, every crystal of over 24 atoms, and those with Pr, Nd or a noble gas. Eleven electron barriers with those metals, seven of them Cr's, were then 0.77 eV off, or 0.43 without Cr on BN, which was 2.2 eV too low. Three more were stopped unfinished.", "properties": {"electron barrier": {"bar": "missed, with an error in a change of substrate of 0.63 eV, against a bar of 0.40 and 1.31 for predicting no change", "least_change_taken_as_resolved": "0.65 eV"}, "hole barrier": {"bar": "missed, with an error in a change of substrate of 0.80 eV, against a bar of 0.40 and 1.71 for predicting no change", "least_change_taken_as_resolved": "0.8 eV"}}, "failed": {"a barrier's change between two metals on one substrate": "an error of 0.44 eV, against a bar of 0.40 and 0.38 for predicting no change", "work of separation": "an error in a change of 1.04 J/m², against a bar of 0.45 and 0.54 for predicting no change"}}, "known_limit": "Against measurements of liquid metals on crystals with a gap, this method's works of separation did worse than predicting no change. They are those of ideal, clean faces, and can be many times the measured ones, above all on diamond, SiC and nitrides. Where a line on other endings gives only their values, their warnings weren't printed. Such an ending may have a field, charge in its bands, next to no gap or rearranged atoms, as about half of those in a test of junctions did.", "warnings": ["Nothing tests whether the two crystals would react, or whether this interface could be grown. Other faces, endings or oxygen contents can give very different values."], "substrate": {"formula": "MgSiN2", "space_group": "Pna2_1", "lattice_lengths_A": [5.261, 6.445, 4.974], "face": "(010)", "cells_in_the_ending": 1, "outer_planes_before_relaxing": "MgSiN, N at 0.4 Å, MgSiN at 1.7 Å, N at 2.0 Å", "hse06_gap_eV": 5.59, "spin_orbit_coupling_included": false, "bare_ionisation_energy_eV": 6.5, "bare_electron_affinity_eV": 0.91}, "film": {"formula": "TaN", "space_group": "P-6m2", "lattice_lengths_A": [2.931, 2.931, 2.881], "face": "(11-20)", "cells_in_the_ending": 1, "outer_planes_before_relaxing": "TaN, TaN at 1.5 Å, TaN at 2.9 Å", "bare_work_function_eV": 4.56}, "fit": "5 cells of TaN(11-20) on 3 of MgSiN₂(010), with [1-100] along [100], in 78.5 Å² and 224 atoms; the film is strained by +3.6% and +3.6% in the plane and −1.2% along its normal", "values": {"electron_barrier_eV": 3.48, "hole_barrier_eV": 2.11, "work_of_separation_J_per_m2": 3.13, "shortest_distance_across_A": 1.99, "interface_dipole_eV": 0.16}, "standard_errors": {}, "definitions": {"electron_barrier_eV": "The substrate's conduction edge less the Fermi level.", "hole_barrier_eV": "The Fermi level less the substrate's valence edge.", "work_of_separation_J_per_m2": "The energy to part the interface into two relaxed slabs, with the film still strained.", "shortest_distance_across_A": "The shortest distance between an atom of the substrate and one of the film.", "interface_dipole_eV": "How far joining raises the film's levels against the substrate's, from where a common vacuum level puts them."}, "search": ["the learned potential PET-MAD, with D3's dispersion, relaxed 32 placings of 2 pairs of endings, and has a work of separation of 3.27 J/m² for this one", "MgSiN₂ ends, before relaxing and in one cell of its face, in MgSiN, N at 0.4 Å, MgSiN at 1.7 Å, N at 2.0 Å", "TaN ends, before relaxing and in one cell of its face, in TaN, TaN at 1.5 Å, TaN at 2.9 Å"], "other_endings": ["in the same DFT with MgSiN₂ ending in another arrangement of the same planes, which ranks 0.49 J/m² behind: electron barrier 2.81 eV, hole barrier 2.78 eV, dipole +0.81 eV and work of separation 2.46 J/m²"], "bonding": "shortest distance across 1.99 Å (Ta–N, the film's atom first); contacts within 1.17 times their covalent radii and 0.7 Å of both atoms' shortest: Ta–N 5.1 per nm² at 1.99–2.39 Å, N–Mg 3.8 per nm² at 2.17–2.28 Å, Ta–Si 3.8 per nm² at 2.48–2.65 Å", "structure": {"cell_A": [[0.0, 5.261, 0.0], [-14.922, 0.0, 0.0], [0.0, 0.0, 43.2]], "symbols": "N Mg Si N N Si Mg N N Mg Si N N Si Mg N N Mg Si N N Si Mg N N Mg Si N N Si Mg N N Mg Si N N Si Mg N N Mg Si N N Si Mg N N Mg Si N N Si Mg N N Mg Si N N Si Mg N N Mg Si N N Si Mg N N Mg Si N N Si Mg N N Mg Si N N Si Mg N N Mg Si N N Si Mg N N Mg Si N N Si Mg N N Mg Si N N Si Mg N N Mg Si N N Si Mg N N Mg Si N N Si Mg N N Mg Si N N Si Mg N N Mg Si N N Si Mg N Ta N Ta N Ta N Ta N Ta N Ta N Ta N Ta N Ta N Ta N Ta N Ta N Ta N Ta N Ta N Ta N Ta N Ta N Ta N Ta N Ta N Ta N Ta N Ta N Ta N Ta N Ta N Ta N Ta N Ta N Ta N Ta N Ta N Ta N Ta N Ta N Ta N Ta N Ta N Ta N", "substrate_atoms": 144, "positions_from_the_learned_potential_A": [[-9.28, 2.89, 6.67], [-5.02, 4.76, 6.82], [-7.74, 3.14, 7.15], [-7.04, 4.68, 7.09], [-7.06, 2.05, 8.27], [-7.53, 0.37, 8.46], [-5.01, 2.17, 8.44], [-9.26, 0.26, 8.64], [-6.77, 5.02, 9.9], [-7.46, 3.08, 10.09], [-5.04, 4.89, 10.08], [-9.57, 3.2, 10.27], [-9.57, 0.58, 11.49], [-5.04, 2.26, 11.69], [-7.46, 0.44, 11.7], [-6.77, 2.37, 11.88], [-9.25, 2.89, 13.11], [-4.98, 4.82, 13.29], [-7.53, 3.0, 13.3], [-7.08, 4.69, 13.5], [-7.08, 2.06, 14.72], [-7.53, 0.37, 14.91], [-4.98, 2.19, 14.93], [-9.25, 0.26, 15.1], [-6.77, 5.0, 16.33], [-7.46, 3.07, 16.51], [-5.04, 4.89, 16.53], [-9.57, 3.2, 16.72], [-9.57, 0.57, 17.94], [-5.04, 2.26, 18.13], [-7.46, 0.44, 18.15], [-6.77, 2.37, 18.32], [-9.25, 2.89, 19.56], [-5.0, 4.81, 19.7], [-7.53, 3.0, 19.76], [-7.08, 4.69, 19.96], [-7.1, 2.07, 21.19], [-7.53, 0.38, 21.39], [-4.98, 2.19, 21.36], [-9.27, 0.24, 21.51], [-6.76, 5.05, 22.84], [-7.45, 3.1, 23.03], [-5.01, 4.95, 22.94], [-9.58, 3.25, 23.17], [-9.47, 0.65, 24.25], [-4.93, 2.22, 24.46], [-7.47, 0.5, 24.74], [-6.69, 2.46, 24.91], [-4.31, 2.89, 6.67], [-0.05, 4.76, 6.82], [-2.77, 3.14, 7.15], [-2.06, 4.68, 7.09], [-2.09, 2.05, 8.27], [-2.56, 0.37, 8.46], [-0.03, 2.17, 8.44], [-4.28, 0.26, 8.64], [-1.8, 5.02, 9.9], [-2.49, 3.08, 10.09], [-0.07, 4.89, 10.08], [-4.6, 3.2, 10.27], [-4.59, 0.58, 11.49], [-0.06, 2.26, 11.69], [-2.49, 0.44, 11.7], [-1.79, 2.37, 11.88], [-4.28, 2.89, 13.11], [-0.0, 4.82, 13.29], [-2.55, 3.0, 13.3], [-2.1, 4.69, 13.5], [-2.1, 2.06, 14.72], [-2.55, 0.37, 14.91], [-0.0, 2.19, 14.93], [-4.28, 0.26, 15.1], [-1.79, 5.0, 16.33], [-2.49, 3.07, 16.51], [-0.06, 4.89, 16.53], [-4.59, 3.2, 16.72], [-4.59, 0.57, 17.94], [-0.06, 2.26, 18.13], [-2.49, 0.44, 18.15], [-1.79, 2.37, 18.32], [-4.28, 2.89, 19.56], [-0.02, 4.8, 19.69], [-2.56, 3.0, 19.75], [-2.1, 4.69, 19.93], [-2.13, 2.06, 21.17], [-2.59, 0.37, 21.33], [-0.04, 2.15, 21.3], [-4.31, 0.25, 21.46], [-1.84, 5.0, 22.76], [-2.49, 3.07, 22.99], [-0.11, 4.9, 22.86], [-4.58, 3.26, 23.13], [-4.4, 0.65, 24.22], [-0.07, 2.2, 24.38], [-2.33, 0.44, 24.75], [-1.7, 2.52, 25.01], [-14.25, 2.89, 6.67], [-10.0, 4.76, 6.82], [-12.72, 3.14, 7.15], [-12.01, 4.68, 7.09], [-12.04, 2.05, 8.27], [-12.51, 0.37, 8.46], [-9.98, 2.17, 8.44], [-14.23, 0.26, 8.64], [-11.75, 5.02, 9.9], [-12.44, 3.08, 10.09], [-10.01, 4.89, 10.08], [-14.55, 3.2, 10.27], [-14.54, 0.58, 11.49], [-10.01, 2.26, 11.69], [-12.44, 0.44, 11.7], [-11.74, 2.37, 11.88], [-14.23, 2.89, 13.11], [-9.95, 4.82, 13.29], [-12.5, 3.0, 13.3], [-12.05, 4.69, 13.5], [-12.05, 2.06, 14.72], [-12.5, 0.37, 14.91], [-9.95, 2.19, 14.93], [-14.23, 0.26, 15.1], [-11.74, 5.0, 16.33], [-12.44, 3.07, 16.51], [-10.01, 4.89, 16.53], [-14.54, 3.2, 16.72], [-14.54, 0.57, 17.94], [-10.01, 2.26, 18.13], [-12.44, 0.44, 18.15], [-11.74, 2.37, 18.32], [-14.23, 2.89, 19.56], [-9.95, 4.81, 19.72], [-12.5, 3.0, 19.75], [-12.04, 4.68, 19.95], [-12.05, 2.05, 21.15], [-12.5, 0.37, 21.36], [-9.93, 2.19, 21.37], [-14.24, 0.24, 21.46], [-11.78, 5.02, 22.83], [-12.46, 3.07, 22.91], [-10.03, 4.93, 22.97], [-14.58, 3.21, 23.05], [-14.63, 0.58, 24.21], [-10.05, 2.21, 24.48], [-12.65, 0.4, 24.72], [-11.81, 2.33, 24.72], [-8.93, 0.6, 36.53], [-10.42, 2.05, 36.52], [-8.93, 3.04, 35.28], [-10.42, 4.78, 35.27], [-8.93, 0.41, 33.77], [-10.43, 2.17, 33.76], [-8.93, 3.04, 32.35], [-10.43, 4.78, 32.34], [-8.93, 0.41, 30.88], [-10.43, 2.15, 30.89], [-8.93, 3.04, 29.44], [-10.43, 4.8, 29.48], [-8.94, 0.43, 27.96], [-10.42, 2.18, 27.97], [-8.9, 3.24, 26.62], [-10.45, 4.67, 26.76], [-11.92, 0.6, 36.53], [-13.41, 2.05, 36.52], [-11.91, 3.04, 35.28], [-13.41, 4.78, 35.27], [-11.92, 0.41, 33.77], [-13.41, 2.17, 33.76], [-11.92, 3.04, 32.35], [-13.41, 4.78, 32.34], [-11.92, 0.41, 30.88], [-13.41, 2.16, 30.88], [-11.92, 3.03, 29.47], [-13.42, 4.81, 29.45], [-11.91, 0.38, 27.97], [-13.42, 2.2, 27.92], [-11.86, 3.11, 26.55], [-13.33, 4.7, 26.66], [-14.9, 0.6, 36.53], [-1.47, 2.05, 36.52], [-14.9, 3.04, 35.28], [-1.47, 4.78, 35.27], [-14.9, 0.41, 33.77], [-1.48, 2.17, 33.76], [-14.9, 3.04, 32.35], [-1.48, 4.78, 32.34], [-14.9, 0.42, 30.87], [-1.47, 2.16, 30.88], [-14.9, 3.06, 29.43], [-1.46, 4.81, 29.46], [-14.9, 0.46, 27.94], [-1.46, 2.21, 27.95], [-0.06, 3.29, 26.6], [-1.55, 4.8, 26.66], [-2.96, 0.6, 36.53], [-4.45, 2.05, 36.52], [-2.96, 3.04, 35.28], [-4.46, 4.78, 35.27], [-2.96, 0.41, 33.77], [-4.46, 2.17, 33.76], [-2.97, 3.04, 32.35], [-4.46, 4.78, 32.34], [-2.96, 0.41, 30.88], [-4.45, 2.16, 30.9], [-2.96, 3.04, 29.45], [-4.46, 4.8, 29.5], [-2.98, 0.4, 27.97], [-4.46, 2.2, 28.01], [-3.01, 3.15, 26.56], [-4.45, 4.71, 26.79], [-5.95, 0.6, 36.53], [-7.44, 2.05, 36.52], [-5.94, 3.04, 35.28], [-7.44, 4.78, 35.27], [-5.95, 0.41, 33.77], [-7.44, 2.17, 33.76], [-5.95, 3.04, 32.35], [-7.44, 4.78, 32.34], [-5.95, 0.41, 30.89], [-7.45, 2.16, 30.89], [-5.95, 3.05, 29.48], [-7.44, 4.81, 29.47], [-5.93, 0.42, 27.99], [-7.44, 2.19, 27.95], [-5.89, 3.21, 26.64], [-7.43, 4.79, 26.66]], "relaxed_positions_A": [[-9.28, 2.89, 6.67], [-5.02, 4.76, 6.82], [-7.74, 3.14, 7.15], [-7.04, 4.68, 7.09], [-7.06, 2.05, 8.27], [-7.53, 0.37, 8.46], [-5.01, 2.17, 8.44], [-9.26, 0.26, 8.64], [-6.77, 5.02, 9.9], [-7.46, 3.08, 10.09], [-5.04, 4.89, 10.08], [-9.57, 3.2, 10.27], [-9.57, 0.58, 11.49], [-5.04, 2.26, 11.69], [-7.46, 0.44, 11.7], [-6.77, 2.37, 11.88], [-9.25, 2.89, 13.11], [-4.98, 4.82, 13.29], [-7.53, 3.0, 13.3], [-7.08, 4.69, 13.5], [-7.08, 2.06, 14.72], [-7.53, 0.37, 14.91], [-4.98, 2.19, 14.93], [-9.25, 0.26, 15.1], [-6.77, 5.0, 16.33], [-7.46, 3.07, 16.51], [-5.04, 4.89, 16.53], [-9.57, 3.2, 16.72], [-9.57, 0.57, 17.94], [-5.04, 2.26, 18.13], [-7.46, 0.44, 18.15], [-6.77, 2.37, 18.32], [-9.25, 2.89, 19.56], [-5.0, 4.81, 19.7], [-7.53, 3.0, 19.76], [-7.08, 4.69, 19.97], [-7.11, 2.07, 21.2], [-7.53, 0.37, 21.4], [-4.99, 2.2, 21.36], [-9.27, 0.22, 21.53], [-6.75, 5.05, 22.86], [-7.46, 3.1, 23.05], [-5.0, 4.95, 22.95], [-9.6, 3.22, 23.2], [-9.48, 0.61, 24.28], [-4.92, 2.23, 24.48], [-7.49, 0.5, 24.72], [-6.68, 2.44, 24.95], [-4.31, 2.89, 6.67], [-0.05, 4.76, 6.82], [-2.77, 3.14, 7.15], [-2.06, 4.68, 7.09], [-2.09, 2.05, 8.27], [-2.56, 0.37, 8.46], [-0.03, 2.17, 8.44], [-4.28, 0.26, 8.64], [-1.8, 5.02, 9.9], [-2.49, 3.08, 10.09], [-0.07, 4.89, 10.08], [-4.6, 3.2, 10.27], [-4.59, 0.58, 11.49], [-0.06, 2.26, 11.69], [-2.49, 0.44, 11.7], [-1.79, 2.37, 11.88], [-4.28, 2.89, 13.11], [-0.0, 4.82, 13.29], [-2.55, 3.0, 13.3], [-2.1, 4.69, 13.5], [-2.1, 2.06, 14.72], [-2.55, 0.37, 14.91], [-0.0, 2.19, 14.93], [-4.28, 0.26, 15.1], [-1.79, 5.0, 16.33], [-2.49, 3.07, 16.51], [-0.06, 4.89, 16.53], [-4.59, 3.2, 16.72], [-4.59, 0.57, 17.94], [-0.06, 2.26, 18.13], [-2.49, 0.44, 18.15], [-1.79, 2.37, 18.32], [-4.28, 2.89, 19.56], [-0.01, 4.8, 19.7], [-2.56, 3.0, 19.75], [-2.1, 4.69, 19.93], [-2.12, 2.06, 21.17], [-2.59, 0.36, 21.33], [-0.03, 2.15, 21.32], [-4.31, 0.26, 21.47], [-1.83, 4.99, 22.76], [-2.49, 3.07, 23.0], [-0.11, 4.86, 22.87], [-4.58, 3.26, 23.13], [-4.37, 0.67, 24.22], [-0.03, 2.18, 24.45], [-2.29, 0.46, 24.72], [-1.7, 2.56, 25.04], [-14.25, 2.89, 6.67], [-10.0, 4.76, 6.82], [-12.72, 3.14, 7.15], [-12.01, 4.68, 7.09], [-12.04, 2.05, 8.27], [-12.51, 0.37, 8.46], [-9.98, 2.17, 8.44], [-14.23, 0.26, 8.64], [-11.75, 5.02, 9.9], [-12.44, 3.08, 10.09], [-10.01, 4.89, 10.08], [-14.55, 3.2, 10.27], [-14.54, 0.58, 11.49], [-10.01, 2.26, 11.69], [-12.44, 0.44, 11.7], [-11.74, 2.37, 11.88], [-14.23, 2.89, 13.11], [-9.95, 4.82, 13.29], [-12.5, 3.0, 13.3], [-12.05, 4.69, 13.5], [-12.05, 2.06, 14.72], [-12.5, 0.37, 14.91], [-9.95, 2.19, 14.93], [-14.23, 0.26, 15.1], [-11.74, 5.0, 16.33], [-12.44, 3.07, 16.51], [-10.01, 4.89, 16.53], [-14.54, 3.2, 16.72], [-14.54, 0.57, 17.94], [-10.01, 2.26, 18.13], [-12.44, 0.44, 18.15], [-11.74, 2.37, 18.32], [-14.23, 2.89, 19.56], [-9.95, 4.81, 19.73], [-12.49, 2.99, 19.75], [-12.04, 4.67, 19.95], [-12.05, 2.04, 21.16], [-12.5, 0.35, 21.36], [-9.92, 2.18, 21.38], [-14.24, 0.23, 21.48], [-11.79, 5.0, 22.84], [-12.44, 3.05, 22.94], [-10.03, 4.91, 22.99], [-14.57, 3.18, 23.08], [-14.65, 0.53, 24.25], [-10.05, 2.18, 24.54], [-12.66, 0.37, 24.7], [-11.82, 2.28, 24.77], [-8.93, 0.68, 36.54], [-10.42, 2.13, 36.53], [-8.93, 3.12, 35.29], [-10.43, 4.86, 35.28], [-8.93, 0.49, 33.78], [-10.43, 2.25, 33.76], [-8.93, 3.12, 32.35], [-10.43, 4.86, 32.35], [-8.94, 0.48, 30.9], [-10.42, 2.24, 30.91], [-8.94, 3.1, 29.47], [-10.43, 4.87, 29.49], [-8.95, 0.49, 27.97], [-10.41, 2.22, 28.01], [-8.88, 3.26, 26.67], [-10.45, 4.68, 26.8], [-11.92, 0.68, 36.54], [-13.41, 2.13, 36.53], [-11.91, 3.12, 35.29], [-13.41, 4.86, 35.28], [-11.92, 0.49, 33.78], [-13.41, 2.25, 33.76], [-11.92, 3.12, 32.35], [-13.41, 4.86, 32.35], [-11.92, 0.48, 30.9], [-13.42, 2.24, 30.91], [-11.92, 3.11, 29.49], [-13.41, 4.89, 29.46], [-11.91, 0.4, 28.0], [-13.43, 2.25, 27.95], [-11.85, 3.12, 26.58], [-13.31, 4.73, 26.68], [-14.9, 0.68, 36.54], [-1.47, 2.13, 36.53], [-14.9, 3.12, 35.29], [-1.47, 4.86, 35.28], [-14.9, 0.49, 33.78], [-1.48, 2.25, 33.76], [-14.9, 3.12, 32.35], [-1.48, 4.86, 32.35], [-14.9, 0.49, 30.89], [-1.47, 2.25, 30.9], [-14.9, 3.14, 29.45], [-1.46, 4.9, 29.46], [-14.89, 0.54, 27.96], [-1.45, 2.27, 27.98], [-0.1, 3.36, 26.62], [-1.59, 4.86, 26.68], [-2.96, 0.68, 36.54], [-4.45, 2.13, 36.53], [-2.96, 3.12, 35.29], [-4.46, 4.86, 35.28], [-2.96, 0.49, 33.78], [-4.46, 2.25, 33.76], [-2.97, 3.12, 32.35], [-4.46, 4.86, 32.35], [-2.96, 0.49, 30.9], [-4.45, 2.24, 30.92], [-2.97, 3.11, 29.47], [-4.47, 4.88, 29.51], [-2.99, 0.45, 28.0], [-4.47, 2.21, 28.02], [-3.03, 3.17, 26.59], [-4.46, 4.72, 26.82], [-5.95, 0.68, 36.54], [-7.44, 2.13, 36.53], [-5.94, 3.12, 35.29], [-7.44, 4.86, 35.28], [-5.95, 0.49, 33.78], [-7.44, 2.25, 33.76], [-5.95, 3.12, 32.35], [-7.44, 4.86, 32.35], [-5.95, 0.48, 30.91], [-7.45, 2.24, 30.92], [-5.95, 3.11, 29.5], [-7.44, 4.89, 29.47], [-5.95, 0.45, 28.03], [-7.43, 2.24, 27.99], [-5.87, 3.24, 26.66], [-7.42, 4.81, 26.67]], "largest_force_eV_per_A": 0.072}, "run_times": ["structure search with the learned potential PET-MAD and D3 (224 atoms): 490 s on 16 vCPUs (AMD EPYC).", "r²SCAN+rVV10 potentials and edges of a bulk crystal in our DFT code (16 atoms): 6 s on 16 vCPUs (AMD EPYC).", "HSE06 band edges of a bulk crystal in our DFT code (16 atoms): 16 s on 16 vCPUs (AMD EPYC).", "r²SCAN+rVV10 relaxation of a slab in our DFT code, 5 runs (80 to 224 atoms): 100 to 803 s each on 16 vCPUs (AMD EPYC, Intel Xeon).", "r²SCAN+rVV10 single point of a slab in our DFT code, 5 runs (80 to 224 atoms): 67 to 383 s each on 16 vCPUs (AMD EPYC, Intel Xeon)."]}